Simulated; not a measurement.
{"property": "nucleation of a metal on a surface: a small cluster, flat against heaped", "metal": "Nb", "atoms": 5, "substrate": "monolayer h-BN", "series": ["Nb clusters on monolayer h-BN, by the number of atoms", "Clusters of 5 atoms on monolayer h-BN, by the metal", "Clusters of 5 Nb atoms, by the substrate"], "slab": "It's one free-standing layer. Its cell has 50 atoms.", "method": "Plane-wave PAW DFT, with a dipole correction, a 2×2 k-mesh and 0.03 eV of Gaussian smearing, from which the energies are extrapolated to none. r²SCAN+rVV10 (cutoff 510 eV) chose the structures. PBEsol (510 eV) and rev-vdW-DF2 (510 eV) relaxed those again wherever they give a value, with no wider search. Each of these has its own lattice constant. In the DFT code each final energy had a search for lower electronic states with collinear spins, which doesn't try every magnetic order. There is no spin–orbit, zero-point or thermal term, and no vibrations were calculated. The free atom is in each method's lowest state, which needn't be the real atom's.", "search": "The learned potentials PET-MAD-S v1.6.0 and PET-OMat-S v1.0.0 (with D3) and a third one relaxed 470 random, grown and altered starts, and any that split or came within 4.3 Å of its periodic image was dropped. r²SCAN+rVV10 at 450 eV on a 1×1 k-mesh shifted off Γ began to relax 18 of their low structures, and went on with 3, of which 2 had the full settings. A potential also chose some of the relaxations' steps, but every structure here ends on DFT's own forces (at most 0.06 eV/Å, or 0.08 in the other relaxed methods).", "definitions": "A cluster is heaped if an atom sits on top of others, or stands over 1.2 Å above one and clearly further from the slab, so an upright one counts. Any other is called flat, and can be tilted, puckered or even three-dimensional. Either may be a saddle. One under which a bond of the slab has parted counts apart, as reacted. Reactions, alloying and defects weren't searched for. But for their difference, the energies are of the lower of flat and heaped, and a positive binding is a gain.", "known_errors": "This method missed our own marks against measurements. In r²SCAN+rVV10, dimers' binding on metals had a median error of 47% (0.09 eV; always guessing the measured median gives 34%), too strong in 6 of 14, with the right sign in 10 of 11 changes over 0.1 eV. Lone atoms' binding, nearly all on metals, had a median error of 26% (0.53 eV; always guessing the measured median gives 15%), too strong in 21 of 26, with the right sign in 48 of 62 changes over 0.1 eV. Whether the flat cluster of six is the lower gave the observed wetting in 50 of 59 pairs, and wrongly said 'wets' in 9 and 'does not wet' in 0, while guessing that metals alone are wetted gets 50. No nitride, silica or passivated face was among these. A search of twice the effort from another seed, on 25 random pairs of this sort, ended over 0.1 eV lower for 8 of 129 structures and as much higher for 1 (by at most 1.2 eV, or 11% of that one's binding against free atoms). It found 6 forms that the first hadn't, and missed 3. With a denser mesh (and a metal one layer thicker) or a wider sheet, the binding per atom of 12 clusters of four against free atoms moved by at most 0.09 eV (2%). Heaped less flat moved by at most 0.11 eV (10% of its mean size), but for one case whose new search missed the lowest heap, by 2.0 eV.", "doubts": ["Some of these results are doubtful; see the notes after them."], "energies_eV": {"heaped less flat, for the whole cluster (positive if flat is lower)": {"r²SCAN+rVV10": -0.73, "PBEsol": -0.54, "rev-vdW-DF2": -0.66}, "binding per atom, against lone adatoms": {"r²SCAN+rVV10": 2.91, "PBEsol": 3.72, "rev-vdW-DF2": 3.51}, "binding of the last atom, against a lone adatom": {"r²SCAN+rVV10": 3.93, "PBEsol": 4.75, "rev-vdW-DF2": 4.61}, "energy per atom over the bulk metal": {"r²SCAN+rVV10": 2.92, "PBEsol": 2.86, "rev-vdW-DF2": 2.78}, "binding per atom, against free atoms": {"r²SCAN+rVV10": 3.84, "PBEsol": 4.84, "rev-vdW-DF2": 4.56}, "binding against two clusters, of 3 and 2 atoms": {"r²SCAN+rVV10": 3.87, "PBEsol": 3.94, "rev-vdW-DF2": 3.7}}, "agreement_on_the_sign": {"heaped less flat, for the whole cluster (positive if flat is lower)": "all 3 methods agree", "binding per atom, against lone adatoms": "all 3 methods agree"}, "structures_in_r²SCAN+rVV10": {"surface_cell_ang": [[12.5, 0.0], [6.25, 10.82]], "flat": {"shape": "planar", "raised_atoms": 0, "distances_between_neighbours_ang": [2.29, 2.29, 2.55, 2.55, 2.66, 2.71, 2.72], "each_atom's_nearest_in_the_slab_ang": ["N 2.31, B 2.56", "N 2.27, B 2.52, B 2.59", "N 2.21, B 2.51, B 2.51", "N 2.31, B 2.55", "N 2.27, B 2.52, B 2.59"], "heights_over_the_clean_slab's_highest_atom_but_H_ang": [2.49, 2.57, 2.35, 2.49, 2.57], "largest_move_of_a_slab_atom_but_H_ang": 0.51, "bader_charge_e": 1.45, "atoms'_Hirshfeld_moments_muB": [0.1, 0.5, -0.2, 0.1, 0.5], "moment_of_the_cell_muB": 1.0, "highest_filled_and_lowest_empty_level_on_the_mesh_from_the_vacuum_eV": [-4.01, -3.26], "binding_within_the_cluster_lifted_off_and_frozen_eV": 14.58, "binding_of_that_frozen_cluster_to_the_slab_eV": 3.87, "distance_to_its_periodic_image_ang": 7.5, "atoms_from_its_middle_ang": ["Nb 2.51 -0.70 0.00", "Nb 1.33 1.26 0.07", "Nb 0.00 -1.10 -0.14", "Nb -2.52 -0.71 0.00", "Nb -1.33 1.25 0.08"], "nearest_slab_atoms_ang": ["N 0.00 -0.79 -2.33", "N 1.27 1.43 -2.19", "N -1.27 1.43 -2.19", "N -2.53 -0.78 -2.32", "N 2.53 -0.78 -2.31", "B -1.27 -1.52 -2.27", "B 1.27 -1.52 -2.27", "B 0.00 0.66 -1.98", "B -2.54 0.69 -2.14", "B 2.54 0.69 -2.14", "B -3.77 -1.50 -2.48", "B 3.77 -1.50 -2.48", "B 1.25 2.86 -2.43", "B -1.25 2.86 -2.43", "N -1.25 -2.96 -2.47", "N 1.25 -2.96 -2.47"]}, "heaped": {"shape": "three-dimensional", "raised_atoms": 2, "distances_between_neighbours_ang": [2.2, 2.5, 2.55, 2.57, 2.57, 2.64, 2.64, 2.85, 2.85], "each_atom's_nearest_in_the_slab_ang": ["N 2.30, B 2.63, B 2.63", "N 2.32, B 2.59, B 2.62", "N 2.32, B 2.59, B 2.62", "B 4.61", "B 4.23"], "heights_over_the_clean_slab's_highest_atom_but_H_ang": [2.51, 2.52, 2.52, 4.78, 4.6], "largest_move_of_a_slab_atom_but_H_ang": 0.37, "bader_charge_e": 0.91, "atoms'_Hirshfeld_moments_muB": [0.3, 0.1, 0.1, 0.0, 0.3], "moment_of_the_cell_muB": 1.0, "highest_filled_and_lowest_empty_level_on_the_mesh_from_the_vacuum_eV": [-3.5, -2.74], "binding_within_the_cluster_lifted_off_and_frozen_eV": 16.71, "binding_of_that_frozen_cluster_to_the_slab_eV": 2.47, "distance_to_its_periodic_image_ang": 9.9, "atoms_from_its_middle_ang": ["Nb 1.51 -0.87 -0.87", "Nb 0.22 1.34 -0.87", "Nb -1.05 -0.86 -0.87", "Nb 0.61 -0.35 1.40", "Nb -1.29 0.74 1.21"], "nearest_slab_atoms_ang": ["N 1.46 -0.84 -3.18", "N 0.19 1.36 -3.18", "N -1.08 -0.84 -3.18", "B 0.19 -1.57 -3.03", "B 1.46 0.63 -3.03", "B -1.09 0.63 -3.01", "B 2.70 -1.56 -3.36", "B -2.33 -1.55 -3.36", "B 0.18 2.80 -3.35"]}}, "lone_adatom": {"binding_against_the_free_atom_eV": {"r²SCAN+rVV10": 0.93, "PBEsol": 1.12, "rev-vdW-DF2": 1.05}, "in_r²SCAN+rVV10": {"each_atom's_nearest_in_the_slab_ang": ["N 2.34"], "heights_over_the_clean_slab's_highest_atom_but_H_ang": [2.44], "largest_move_of_a_slab_atom_but_H_ang": 0.1, "bader_charge_e": 0.21, "atoms'_Hirshfeld_moments_muB": [4.3], "moment_of_the_cell_muB": 5.0, "highest_filled_and_lowest_empty_level_on_the_mesh_from_the_vacuum_eV": [-3.52, -2.15]}}, "free_atom's_unpaired_electrons": {"r²SCAN+rVV10": 5.0, "PBEsol": 5.0, "rev-vdW-DF2": 5.0, "HSE06+D3(BJ)": 5.0}, "bulk_metal_cohesive_energy_eV": {"r²SCAN+rVV10": 6.76, "PBEsol": 7.7, "rev-vdW-DF2": 7.34}, "clean_slab_in_r²SCAN+rVV10": {"band_edges_from_the_vacuum_on_a_3x3_mesh_through_Gamma_eV": [-6.04, -0.84]}, "other_runs": "Those of the lone adatom, the clean slab and the other references are in this pair's record of two atoms, and each smaller cluster's in its own.", "notes_on_the_results": {"doubts": ["The program questioned the state or energy of the free atom in PBEsol (fractionally_occupied_shell) and the free atom in rev-vdW-DF2 (fractionally_occupied_shell)."]}, "run_times": ["relaxations with a learned potential, and not DFT, 5 runs (55 atoms): 1 to 23 s each on one shared H100.", "search for a cluster's structures on the learned potential PET-MAD-S v1.6.0 (55 atoms): 319 s on 8 vCPUs (AMD EPYC).", "search for a cluster's structures on the learned potential PET-OMat-S v1.0.0 (55 atoms): 478 s on 8 vCPUs (AMD EPYC).", "r²SCAN+rVV10 points of a first look at a cluster, in the DFT code, 10 runs (55 atoms): 84 to 465 s each on 8 vCPUs (AMD EPYC, AMD EPYC 9755, Intel Xeon).", "r²SCAN+rVV10 points of a first look at a cluster (first steps chosen on PET-OMat-S v1.0.0, corrected to them), in the DFT code, 4 runs (55 atoms): 123 to 361 s each on 8 vCPUs (AMD EPYC 9755, Intel Xeon).", "r²SCAN+rVV10 points of a first look at a cluster (first steps chosen on PET-MAD-S v1.6.0, corrected to them), in the DFT code, 4 runs (55 atoms): 104 to 403 s each on 8 vCPUs (AMD EPYC, AMD EPYC 9755, Intel Xeon).", "r²SCAN+rVV10 points that relax a cluster (first steps chosen on PET-MAD-S v1.6.0, corrected to them), in the DFT code (55 atoms): 141 s on 8 vCPUs (Intel Xeon).", "r²SCAN+rVV10 points that relax a cluster (first steps chosen on PET-OMat-S v1.0.0, corrected to them), in the DFT code (55 atoms): 171 s on 8 vCPUs (Intel Xeon).", "r²SCAN+rVV10 points that relax a cluster, in the DFT code (55 atoms): 187 s on 8 vCPUs (AMD EPYC).", "r²SCAN+rVV10 points that relax a cluster, with the search for lower states (first steps chosen on PET-OMat-S v1.0.0, corrected to them), in the DFT code (55 atoms): 326 s on 16 vCPUs (AMD EPYC).", "r²SCAN+rVV10 points that relax a cluster, with the search for lower states, in the DFT code (55 atoms): 335 s on 16 vCPUs (AMD EPYC).", "PBEsol points that relax a cluster, with the search for lower states (first steps chosen on PET-OMat-S v1.0.0, corrected to them), in the DFT code (55 atoms): 71 s on 16 vCPUs (AMD EPYC).", "rev-vdW-DF2 points that relax a cluster, with the search for lower states (first steps chosen on PET-OMat-S v1.0.0, corrected to them), in the DFT code (55 atoms): 110 s on 16 vCPUs (AMD EPYC).", "r²SCAN+rVV10 single points of a cluster lifted off its slab, with the search for lower states, in the DFT code, 2 runs (5 atoms): 132 to 641 s each on 8 vCPUs (AMD EPYC, Intel Xeon).", "PBEsol points that relax a cluster, with the search for lower states, in the DFT code (55 atoms): 167 s on 16 vCPUs (AMD EPYC).", "rev-vdW-DF2 points that relax a cluster, with the search for lower states, in the DFT code (55 atoms): 249 s on 16 vCPUs (Intel Xeon)."]}